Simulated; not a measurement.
{"material": "I4/m Ga₂Te₅(121) on C2/m GaTe(20-1)", "family": "junctions of semiconductors and insulators", "design": {"substrate": "GaTe", "film": "Ga2Te5", "fit": 1}, "method": "One abrupt interface between two stoichiometric slabs in vacuum, at 0 K, with the film strained to the substrate. Indices are on the axes of each space group's standard setting. Each crystal was relaxed beforehand in r²SCAN+rVV10 in VASP. The learned potential PET-MAD ranked its faces and endings, and with D3 chose the arrangement, and but for magnetic metals and some other magnets set the film's thinning and inner displacements and each slab's far face, which DFT holds as they are. r²SCAN+rVV10 in our DFT code (PAW, 480 eV, dipole correction) relaxed up to 6 Å on each side of the interface, and the same atoms of each slab alone, for up to three pairs of endings. The values are those of the pair with the highest work of separation less the cost of its two cuts, which is the potential's less what the bare slabs gain in DFT. Band edges are those of the unstrained bulk crystals in HSE06, plus any spin–orbit shift from r²SCAN in VASP, lined up by the atoms' potentials in each slab's middle, and followed to the interface along any field there.", "check_against_measurements": {"summary": "The valence offsets were compared with published measurements on 103 pairs, whatever face was measured, and the conduction offsets on 40, many of them derived from measured gaps. They were 0.91 and 0.93 eV off (root mean square). Half of the valence offsets were within 0.38 eV, but 19 missed by over 1 eV, and the worst by 3.9 eV. Sorted afterwards, those with a face that is said to be made neutral by a partly filled plane, or with a warning of a field, did no better than predicting no change, and those with a gap of over 6 eV were about 1.2 eV off. The work and the dipole are unchecked. About a fifth of the library was added after this comparison: most of its magnets, ordered alloys and semimetals, every crystal of over 24 atoms, and those with Pr, Nd or a noble gas.", "properties": {"valence offset": {"bar": "missed, with a mean error in a change of 0.92 eV, against a bar of 0.35 and 1.76 for predicting no change", "least_change_taken_as_resolved": "0.95 eV"}, "conduction offset": {"bar": "missed, with a mean error in a change of 0.70 eV, against a bar of 0.35 and 1.42 for predicting no change", "least_change_taken_as_resolved": "0.95 eV"}}}, "known_limit": "Our DFT code often warns that a k-mesh, which is shifted off Γ, lacks the crystal's symmetry. For 107 bulk crystals with that warning, the HSE06 gaps were within 0.1 eV of VASP's. Its effect on the slabs is untested.", "warnings": ["Nothing tests how far the two crystals would react in time, or whether this interface could be grown. Other faces, endings or oxygen contents can give very different values."], "substrate": {"formula": "GaTe", "space_group": "C2/m", "lattice_lengths_A": [17.613, 4.071, 10.493], "face": "(20-1)", "cells_in_the_ending": 1, "outer_planes_before_relaxing": "Te, Te₂ at 0.8 Å, Ga₂ at 1.5 Å, Ga at 2.4 Å", "on_the_relaxed_bare_face": "each element's outermost atom lies at a depth of 0.0 Å for Te and 1.3 Å for Ga", "hse06_gap_eV": 1.65, "r2scan_rvv10_gap_without_spin_orbit_coupling_eV": 1.33, "spin_orbit_coupling_included": true, "bare_ionisation_energy_eV": 5.04, "bare_electron_affinity_eV": 3.39}, "film": {"formula": "Ga2Te5", "space_group": "I4/m", "lattice_lengths_A": [8.016, 8.016, 6.861], "face": "(121)", "cells_in_the_ending": 1, "outer_planes_before_relaxing": "Ga, Te at 0.3 Å, Te₃ at 0.8 Å, Te at 1.3 Å", "on_the_relaxed_bare_face": "each element's outermost atom lies at a depth of 0.0 Å for Te and 0.7 Å for Ga", "note": "The lattice lengths are the unstrained crystal's, and the bare levels the strained film's.", "hse06_gap_eV": 1.5, "r2scan_rvv10_gap_without_spin_orbit_coupling_eV": 1.18, "spin_orbit_coupling_included": true, "bare_ionisation_energy_eV": 5.79, "bare_electron_affinity_eV": 4.3}, "fit": "2 cells of Ga₂Te₅(121) on 3 of GaTe(20-1), with [11-3] along [010], in 144.6 Å² and 206 atoms; the film is strained by +4.0% and +0.2% in the plane and −0.9% along its normal", "values": {"valence_offset_eV": -0.58, "conduction_offset_eV": -0.74, "work_of_separation_J_per_m2": 0.22, "shortest_distance_across_A": 3.72, "interface_dipole_eV": 0.17, "alignment": "staggered (type II), with the lower conduction edge in Ga₂Te₅ and the higher valence edge in GaTe"}, "standard_errors": {}, "definitions": {"valence_offset_eV": "The film's valence edge less the substrate's.", "conduction_offset_eV": "The film's conduction edge less the substrate's.", "work_of_separation_J_per_m2": "The energy to part the interface into two relaxed slabs, with the film still strained.", "shortest_distance_across_A": "The shortest distance between an atom of the substrate and one of the film.", "interface_dipole_eV": "How far joining raises the film's levels against the substrate's, from where a common vacuum level puts them."}, "search": ["the learned potential PET-MAD, with D3's dispersion, relaxed 32 placings, and has a work of separation of 0.21 J/m² for this one", "GaTe ends, before relaxing and in one cell of its face, in Te, Te₂ at 0.8 Å, Ga₂ at 1.5 Å, Ga at 2.4 Å", "Ga₂Te₅ ends, before relaxing and in one cell of its face, in Ga, Te at 0.3 Å, Te₃ at 0.8 Å, Te at 1.3 Å"], "other_endings": [], "bonding": "shortest distance across 3.72 Å (Te–Te, the film's atom first); contacts within 1.17 times their covalent radii and 0.7 Å of both atoms' shortest: none", "structure": {"cell_A": [[-12.214, 0.0, 0.0], [-6.107, -11.842, 0.0], [0.0, 0.0, 57.6]], "symbols": "Te Te Te Ga Ga Ga Ga Ga Ga Te Te Te Te Te Te Ga Ga Ga Ga Ga Ga Te Te Te Te Te Te Ga Ga Ga Ga Ga Ga Te Te Te Te Te Te Ga Ga Ga Ga Ga Ga Te Te Te Te Te Te Ga Ga Ga Ga Ga Ga Te Te Te Te Te Te Ga Ga Ga Ga Ga Ga Te Te Te Te Te Te Ga Ga Ga Ga Ga Ga Te Te Te Te Te Te Ga Ga Ga Ga Ga Ga Te Te Te Te Te Te Ga Ga Ga Ga Ga Ga Te Te Te Ga Te Te Te Te Te Ga Ga Te Te Te Te Te Ga Ga Te Te Te Te Te Ga Ga Te Te Te Te Te Ga Ga Te Te Te Te Te Ga Ga Te Te Te Te Te Ga Ga Te Te Te Te Te Ga Ga Te Te Te Te Te Ga Ga Te Te Te Te Te Ga Ga Te Te Te Te Te Ga Ga Te Te Te Te Te Ga Ga Te Te Te Te Te Ga Ga Te Te Te Te Te Ga Ga Te Te Te Te Te Ga", "substrate_atoms": 108, "positions_from_the_learned_potential_A": [[-10.18, -2.72, 7.25], [-10.18, -10.89, 7.97], [-12.22, -6.37, 8.07], [-12.22, -1.63, 8.6], [-10.18, -4.82, 8.86], [-12.22, -10.27, 9.6], [-12.21, -7.94, 10.27], [-12.21, -1.55, 11.01], [-10.18, -4.72, 11.28], [-10.18, -0.01, 11.78], [-10.18, -7.31, 11.9], [-12.21, -3.64, 12.63], [-10.18, -10.0, 14.78], [-12.21, -6.33, 15.52], [-10.18, -1.79, 15.64], [-12.21, -8.92, 16.13], [-12.21, -0.24, 16.41], [-10.18, -5.72, 17.15], [-10.18, -3.38, 17.81], [-12.21, -8.85, 18.55], [-12.21, -0.17, 18.83], [-10.18, -7.3, 19.32], [-12.21, -2.76, 19.44], [-12.21, -10.94, 20.17], [-12.21, -5.45, 22.33], [-10.18, -1.78, 23.06], [-10.18, -9.08, 23.11], [-10.18, -4.37, 23.68], [-12.2, -7.55, 23.93], [-12.21, -1.17, 24.68], [-10.18, -10.67, 25.28], [-10.16, -4.25, 26.1], [-12.18, -7.48, 26.35], [-12.21, -2.71, 26.88], [-12.19, -10.07, 26.98], [-10.13, -6.4, 27.64], [-6.11, -2.72, 7.25], [-6.11, -10.89, 7.97], [-8.14, -6.37, 8.07], [-8.15, -1.63, 8.6], [-6.11, -4.82, 8.86], [-8.15, -10.27, 9.6], [-8.14, -7.94, 10.27], [-8.14, -1.55, 11.01], [-6.11, -4.72, 11.28], [-6.11, -0.01, 11.78], [-6.11, -7.31, 11.9], [-8.14, -3.64, 12.63], [-6.11, -10.0, 14.78], [-8.14, -6.33, 15.52], [-6.11, -1.79, 15.64], [-8.14, -8.92, 16.13], [-8.14, -0.24, 16.41], [-6.11, -5.72, 17.15], [-6.11, -3.38, 17.81], [-8.14, -8.85, 18.55], [-8.14, -0.17, 18.83], [-6.11, -7.3, 19.32], [-8.14, -2.76, 19.44], [-8.14, -10.94, 20.17], [-8.14, -5.45, 22.33], [-6.11, -1.78, 23.06], [-6.08, -9.09, 23.11], [-6.11, -4.37, 23.69], [-8.12, -7.57, 23.91], [-8.14, -1.16, 24.7], [-6.08, -10.67, 25.29], [-6.11, -4.27, 26.12], [-8.11, -7.51, 26.32], [-8.14, -2.71, 26.9], [-8.14, -10.11, 26.88], [-6.1, -6.41, 27.69], [-2.04, -2.72, 7.25], [-14.25, -10.89, 7.97], [-4.07, -6.37, 8.07], [-4.07, -1.63, 8.6], [-14.26, -4.82, 8.86], [-16.29, -10.27, 9.6], [-16.29, -7.94, 10.27], [-4.07, -1.55, 11.01], [-14.25, -4.72, 11.28], [-2.04, -0.01, 11.78], [-14.25, -7.31, 11.9], [-4.07, -3.64, 12.63], [-14.25, -10.0, 14.78], [-4.07, -6.33, 15.52], [-2.04, -1.79, 15.64], [-16.28, -8.92, 16.13], [-4.07, -0.24, 16.41], [-14.25, -5.72, 17.15], [-2.04, -3.38, 17.81], [-16.28, -8.85, 18.55], [-4.07, -0.17, 18.83], [-14.25, -7.3, 19.32], [-4.07, -2.76, 19.44], [-16.28, -10.94, 20.17], [-4.07, -5.45, 22.33], [-2.04, -1.78, 23.06], [-14.24, -9.1, 23.16], [-14.25, -4.37, 23.67], [-4.06, -7.55, 23.94], [-4.08, -1.17, 24.69], [-14.26, -10.67, 25.36], [-14.24, -4.25, 26.09], [-4.06, -7.48, 26.36], [-4.07, -2.73, 26.89], [-16.29, -10.06, 26.99], [-14.22, -6.36, 27.67], [-8.44, -6.91, 49.61], [-10.07, -5.08, 50.35], [-4.95, -1.22, 49.98], [-5.36, -4.62, 49.68], [-8.98, -1.44, 49.87], [-13.12, -3.03, 49.28], [-11.66, -6.78, 49.15], [-5.53, -0.65, 47.53], [-4.06, -4.37, 47.22], [-8.1, -6.27, 46.76], [-11.79, -3.39, 46.59], [-12.22, -6.31, 46.55], [-7.16, -2.3, 46.2], [-5.63, -6.09, 45.86], [-8.74, -5.62, 44.29], [-10.26, -3.45, 43.99], [-14.37, -5.33, 43.64], [-5.73, -2.43, 43.5], [-6.24, -5.44, 43.37], [-10.35, -7.32, 43.03], [-11.86, -5.16, 42.72], [-2.76, -4.69, 41.14], [-13.45, -8.45, 40.84], [-8.39, -4.4, 40.49], [-8.91, -7.42, 40.35], [-12.47, -4.51, 40.22], [-7.43, -0.47, 39.88], [-5.89, -4.23, 39.57], [-9.0, -3.76, 37.99], [-10.52, -1.59, 37.7], [-11.57, -9.39, 37.34], [-5.98, -0.57, 37.21], [-6.5, -3.58, 37.07], [-10.61, -5.46, 36.73], [-12.12, -3.3, 36.42], [-12.24, -8.69, 34.89], [-13.75, -6.57, 34.51], [-8.63, -2.54, 34.15], [-9.12, -5.46, 34.13], [-9.77, -8.5, 33.98], [-4.6, -4.5, 33.47], [-6.17, -2.31, 33.14], [-9.23, -2.07, 31.56], [-7.81, -5.83, 31.41], [-11.98, -7.49, 30.92], [-12.53, -10.25, 31.05], [-6.78, -1.78, 30.68], [-10.82, -3.83, 30.46], [-9.45, -7.88, 31.19], [-11.5, -0.98, 49.61], [-7.02, -11.01, 50.35], [-14.11, -7.14, 49.98], [-14.52, -10.54, 49.68], [-5.93, -7.36, 49.87], [-10.07, -8.95, 49.28], [-2.5, -0.86, 49.15], [-14.69, -6.57, 47.53], [-13.22, -10.29, 47.22], [-11.15, -0.35, 46.76], [-8.74, -9.31, 46.59], [-3.06, -0.39, 46.55], [-16.32, -8.22, 46.2], [-8.68, -0.17, 45.86], [-17.9, -11.54, 44.29], [-7.21, -9.38, 43.99], [-11.31, -11.25, 43.64], [-14.89, -8.35, 43.5], [-15.4, -11.36, 43.37], [-1.19, -1.4, 43.03], [-8.81, -11.08, 42.72], [-11.92, -10.61, 41.14], [-4.29, -2.52, 40.84], [-5.33, -10.32, 40.49], [-11.96, -1.5, 40.35], [-9.42, -10.43, 40.22], [-4.37, -6.39, 39.88], [-15.05, -10.15, 39.57], [-5.95, -9.68, 37.99], [-7.47, -7.52, 37.7], [-2.41, -3.47, 37.34], [-15.15, -6.49, 37.21], [-15.66, -9.5, 37.07], [-7.56, -11.38, 36.73], [-9.07, -9.22, 36.42], [-3.07, -2.76, 34.87], [-4.58, -0.65, 34.5], [-5.61, -8.46, 34.25], [-6.06, -11.4, 34.13], [-12.8, -2.58, 33.97], [-13.79, -10.45, 33.55], [-15.37, -8.26, 33.23], [-6.23, -7.98, 31.69], [-16.93, -11.75, 31.38], [-2.74, -1.56, 30.78], [-3.29, -4.33, 30.99], [-16.0, -7.72, 30.78], [-7.79, -9.72, 30.53], [-12.44, -1.97, 31.13]], "relaxed_positions_A": [[-10.18, -2.72, 7.25], [-10.18, -10.89, 7.97], [-12.22, -6.37, 8.07], [-12.22, -1.63, 8.6], [-10.18, -4.82, 8.86], [-12.22, -10.27, 9.6], [-12.21, -7.94, 10.27], [-12.21, -1.55, 11.01], [-10.18, -4.72, 11.28], [-10.18, -0.01, 11.78], [-10.18, -7.31, 11.9], [-12.21, -3.64, 12.63], [-10.18, -10.0, 14.78], [-12.21, -6.33, 15.52], [-10.18, -1.79, 15.64], [-12.21, -8.92, 16.13], [-12.21, -0.24, 16.41], [-10.18, -5.72, 17.15], [-10.18, -3.38, 17.81], [-12.21, -8.85, 18.55], [-12.21, -0.17, 18.83], [-10.18, -7.3, 19.32], [-12.21, -2.76, 19.44], [-12.21, -10.94, 20.17], [-12.21, -5.45, 22.33], [-10.18, -1.78, 23.06], [-10.18, -9.08, 23.13], [-10.18, -4.37, 23.67], [-12.2, -7.54, 23.94], [-12.21, -1.18, 24.68], [-10.18, -10.68, 25.28], [-10.17, -4.27, 26.1], [-12.18, -7.49, 26.36], [-12.22, -2.72, 26.87], [-12.19, -10.08, 26.99], [-10.12, -6.42, 27.65], [-6.11, -2.72, 7.25], [-6.11, -10.89, 7.97], [-8.14, -6.37, 8.07], [-8.15, -1.63, 8.6], [-6.11, -4.82, 8.86], [-8.15, -10.27, 9.6], [-8.14, -7.94, 10.27], [-8.14, -1.55, 11.01], [-6.11, -4.72, 11.28], [-6.11, -0.01, 11.78], [-6.11, -7.31, 11.9], [-8.14, -3.64, 12.63], [-6.11, -10.0, 14.78], [-8.14, -6.33, 15.52], [-6.11, -1.79, 15.64], [-8.14, -8.92, 16.13], [-8.14, -0.24, 16.41], [-6.11, -5.72, 17.15], [-6.11, -3.38, 17.81], [-8.14, -8.85, 18.55], [-8.14, -0.17, 18.83], [-6.11, -7.3, 19.32], [-8.14, -2.76, 19.44], [-8.14, -10.94, 20.17], [-8.14, -5.45, 22.33], [-6.11, -1.78, 23.06], [-6.07, -9.09, 23.13], [-6.11, -4.38, 23.68], [-8.12, -7.56, 23.91], [-8.14, -1.17, 24.7], [-6.07, -10.68, 25.29], [-6.11, -4.29, 26.11], [-8.1, -7.52, 26.32], [-8.14, -2.73, 26.89], [-8.14, -10.12, 26.87], [-6.1, -6.41, 27.71], [-2.04, -2.72, 7.25], [-14.25, -10.89, 7.97], [-4.07, -6.37, 8.07], [-4.07, -1.63, 8.6], [-14.26, -4.82, 8.86], [-16.29, -10.27, 9.6], [-16.29, -7.94, 10.27], [-4.07, -1.55, 11.01], [-14.25, -4.72, 11.28], [-2.04, -0.01, 11.78], [-14.25, -7.31, 11.9], [-4.07, -3.64, 12.63], [-14.25, -10.0, 14.78], [-4.07, -6.33, 15.52], [-2.04, -1.79, 15.64], [-16.28, -8.92, 16.13], [-4.07, -0.24, 16.41], [-14.25, -5.72, 17.15], [-2.04, -3.38, 17.81], [-16.28, -8.85, 18.55], [-4.07, -0.17, 18.83], [-14.25, -7.3, 19.32], [-4.07, -2.76, 19.44], [-16.28, -10.94, 20.17], [-4.07, -5.45, 22.33], [-2.04, -1.78, 23.06], [-14.24, -9.1, 23.19], [-14.25, -4.37, 23.66], [-4.06, -7.54, 23.95], [-4.08, -1.18, 24.68], [-14.25, -10.68, 25.38], [-14.25, -4.26, 26.08], [-4.05, -7.48, 26.37], [-4.08, -2.74, 26.88], [-16.29, -10.07, 26.99], [-14.22, -6.36, 27.68], [-8.48, -6.92, 49.62], [-10.11, -5.1, 50.36], [-4.98, -1.23, 49.99], [-5.39, -4.63, 49.69], [-9.01, -1.46, 49.88], [-13.16, -3.04, 49.29], [-11.69, -6.79, 49.16], [-5.56, -0.66, 47.54], [-4.09, -4.38, 47.23], [-8.13, -6.28, 46.77], [-11.83, -3.4, 46.6], [-12.26, -6.32, 46.56], [-7.19, -2.31, 46.21], [-5.66, -6.1, 45.87], [-8.78, -5.63, 44.3], [-10.3, -3.47, 44.0], [-14.4, -5.34, 43.65], [-5.76, -2.44, 43.51], [-6.27, -5.45, 43.37], [-10.38, -7.33, 43.03], [-11.9, -5.17, 42.73], [-2.8, -4.7, 41.15], [-13.48, -8.46, 40.85], [-8.42, -4.41, 40.5], [-8.94, -7.43, 40.36], [-12.51, -4.52, 40.23], [-7.46, -0.48, 39.89], [-5.92, -4.24, 39.58], [-9.03, -3.77, 38.0], [-10.56, -1.61, 37.7], [-11.6, -9.4, 37.35], [-6.02, -0.58, 37.22], [-6.53, -3.59, 37.08], [-10.64, -5.47, 36.74], [-12.16, -3.31, 36.43], [-12.22, -8.69, 34.88], [-13.77, -6.59, 34.54], [-8.65, -2.56, 34.16], [-9.12, -5.48, 34.11], [-9.76, -8.53, 33.98], [-4.59, -4.5, 33.46], [-6.19, -2.32, 33.15], [-9.23, -2.06, 31.57], [-7.79, -5.79, 31.43], [-11.99, -7.49, 30.95], [-12.55, -10.24, 31.04], [-6.77, -1.78, 30.68], [-10.83, -3.81, 30.47], [-9.44, -7.82, 31.06], [-11.53, -1.0, 49.62], [-7.05, -11.02, 50.36], [-14.14, -7.15, 49.99], [-14.55, -10.55, 49.69], [-5.96, -7.38, 49.88], [-10.1, -8.96, 49.29], [-2.53, -0.87, 49.16], [-14.72, -6.58, 47.54], [-13.25, -10.3, 47.23], [-11.18, -0.36, 46.77], [-8.77, -9.32, 46.6], [-3.1, -0.4, 46.56], [-16.35, -8.23, 46.21], [-8.72, -0.18, 45.87], [-17.94, -11.55, 44.3], [-7.24, -9.39, 44.0], [-11.35, -11.26, 43.65], [-14.92, -8.36, 43.51], [-15.43, -11.37, 43.37], [-1.22, -1.41, 43.03], [-8.85, -11.09, 42.73], [-11.96, -10.62, 41.15], [-4.32, -2.54, 40.85], [-5.37, -10.33, 40.5], [-12.0, -1.51, 40.36], [-9.45, -10.44, 40.23], [-4.41, -6.4, 39.89], [-15.08, -10.16, 39.58], [-5.98, -9.69, 38.0], [-7.5, -7.53, 37.7], [-2.44, -3.48, 37.35], [-15.18, -6.5, 37.22], [-15.69, -9.51, 37.08], [-7.59, -11.39, 36.74], [-9.1, -9.23, 36.43], [-3.06, -2.77, 34.86], [-4.59, -0.67, 34.53], [-5.64, -8.48, 34.25], [-6.08, -11.41, 34.12], [-12.8, -2.61, 33.97], [-13.77, -10.45, 33.55], [-15.39, -8.28, 33.25], [-6.23, -7.96, 31.68], [-16.93, -11.73, 31.41], [-2.75, -1.6, 30.79], [-3.29, -4.37, 30.99], [-15.99, -7.72, 30.8], [-7.8, -9.7, 30.55], [-12.44, -1.92, 31.06]], "largest_force_eV_per_A": 0.043}, "run_times": ["structure search with the learned potential PET-MAD and D3 (206 atoms): 396 s on 16 vCPUs (AMD EPYC).", "r²SCAN+rVV10 potentials and edges of a bulk crystal in our DFT code, 2 runs (7 to 12 atoms): 7 to 12 s each on 16 vCPUs (Intel Xeon).", "HSE06 band edges of a bulk crystal in our DFT code, 2 runs (7 to 12 atoms): 8 to 23 s each on 16 vCPUs (AMD EPYC, Intel Xeon).", "r²SCAN+rVV10 relaxation of a slab in our DFT code, 3 runs (98 to 206 atoms): 135 to 960 s each on 16 vCPUs (AMD EPYC, Intel Xeon).", "r²SCAN+rVV10 single point of a slab in our DFT code, 3 runs (98 to 206 atoms): 64 to 435 s each on 16 vCPUs (AMD EPYC, Intel Xeon)."]}